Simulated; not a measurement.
{"series": "Adsorption of the compounds MEt2 on hydroxylated α-Al₂O₃(0001), with 15.3 bridging OH per nm²", "what_changes": "the central atom M", "about": "These values are gathered from the members' own records, and the series may have further members that aren't given here. A pair of members is compared in the methods that have both. The methods disagree on it if two put it in opposite orders, each by more than any stated margin, and it's otherwise too close to tell if one is within that margin. Signs are counted likewise. A percentage is null where the mean size is within the margin. Agreement between methods doesn't show that they're right.", "quantities": [{"quantity": "adsorption energy, in eV", "methods_and_checks": ["Plane-wave PAW DFT, with one adsorbate in a periodic slab's cell. A learned potential proposed the poses, r²SCAN+rVV10 relaxed the best, and the other functionals took its lowest structure, which they relaxed again on metals and left as it was elsewhere, so another form may be lower in them. Each value is for the lowest structure found in which the adsorbate stays whole, counted from the clean slab and the free adsorbate, and is negative for binding. A member that reacted in every start, or in effect in its lowest structure, is missing. Reactions weren't searched for and no barrier was calculated, so a member with no remark on a lower product may be only metastable too. Members can also differ in their cell, as each one's coverage shows, and unlike surfaces in their slab's thickness and in how fully they're ended."], "members": [{"member": "ZnEt2", "note": "0.7 per nm²; Zn bonded to the surface's O at 2.16 Å; its class is unchecked against measurements", "r²SCAN+rVV10": -0.88, "rev-vdW-DF2": -0.64, "RPBE-D3": -0.87, "HSE06-D3": -0.95, "ωB97M-V": -0.9}, {"member": "SeEt2", "note": "0.7 per nm²; hydrogen-bonded; its class is unchecked against measurements", "r²SCAN+rVV10": -0.7, "rev-vdW-DF2": -0.63, "RPBE-D3": -0.75, "HSE06-D3": -0.81, "ωB97M-V": -0.73}, {"member": "TeEt2", "note": "0.7 per nm²; no bond to the surface; its class is unchecked against measurements", "r²SCAN+rVV10": -0.69, "rev-vdW-DF2": -0.62, "RPBE-D3": -0.75, "HSE06-D3": -0.83, "ωB97M-V": -0.73}], "agreement": {"margin": 0.05, "all methods": {"on_each_member's_sign": {"agree": 3, "disagree": 0}, "on_each_pair's_order": {"agree": 0, "disagree": 0, "too_close_to_tell": 3}}, "rev-vdW-DF2 against r²SCAN+rVV10": {"on_each_member's_sign": {"agree": 3, "disagree": 0}, "on_each_pair's_order": {"agree": 0, "disagree": 0, "too_close_to_tell": 3}, "mean_difference": 0.127, "mean_absolute_difference_as_percent_of_the_mean_size": 16.7, "mean_absolute_difference_in_changes_between_members_as_percent_of_their_mean_size": 89.5}, "RPBE-D3 against r²SCAN+rVV10": {"on_each_member's_sign": {"agree": 3, "disagree": 0}, "on_each_pair's_order": {"agree": 2, "disagree": 0, "too_close_to_tell": 1}, "mean_difference": -0.0333, "mean_absolute_difference_as_percent_of_the_mean_size": 5.3, "mean_absolute_difference_in_changes_between_members_as_percent_of_their_mean_size": 36.8}, "HSE06-D3 against r²SCAN+rVV10": {"on_each_member's_sign": {"agree": 3, "disagree": 0}, "on_each_pair's_order": {"agree": 2, "disagree": 0, "too_close_to_tell": 1}, "mean_difference": -0.107, "mean_absolute_difference_as_percent_of_the_mean_size": 14.1, "mean_absolute_difference_in_changes_between_members_as_percent_of_their_mean_size": 36.8}, "ωB97M-V against r²SCAN+rVV10": {"on_each_member's_sign": {"agree": 3, "disagree": 0}, "on_each_pair's_order": {"agree": 2, "disagree": 0, "too_close_to_tell": 1}, "mean_difference": -0.03, "mean_absolute_difference_as_percent_of_the_mean_size": 4.0, "mean_absolute_difference_in_changes_between_members_as_percent_of_their_mean_size": 10.5}}}]}